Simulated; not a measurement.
{"formula": "Cs4Ga2S5", "space_group": "P-1", "property": "band gap", "method": {"name": "HSE06, without phonons or spin–orbit coupling, but for the values that name the coupling", "program": "dft", "known_error": "In our tests on 150 semiconductors to which it gave 1 to 4 eV, HSE06 missed the measured gap by 0.3 eV on average, and was up to about 1 eV too narrow in ionic ones."}, "structure": {"cell": {"a": 7.558, "b": 9.06, "c": 10.751, "alpha": 76.5, "beta": 86.84, "gamma": 80.36}, "sites": [["Cs", "2i", 0.0472, 0.1104, 0.2481], ["Cs", "2i", 0.213, 0.576, 0.3704], ["Cs", "2i", 0.4211, 0.8221, 0.592], ["Cs", "2i", 0.4116, 0.7914, 0.995], ["Ga", "2i", 0.0945, 0.4126, 0.9019], ["Ga", "2i", 0.2732, 0.2204, 0.7099], ["S", "2i", 0.0968, 0.1637, 0.8982], ["S", "2i", 0.1458, 0.1921, 0.5361], ["S", "2i", 0.1948, 0.4561, 0.0862], ["S", "2i", 0.2617, 0.4827, 0.7218], ["S", "2i", 0.4488, 0.9096, 0.2638]], "relaxed_in": "r²SCAN+rVV10", "starting_structure": "a guess, made by putting other elements into another crystal's structure, and relaxing or resizing it with learned potentials"}, "values": {"band_gap_eV": 3.92, "gap_type": "direct", "valence_top_at": "Γ", "conduction_bottom_at": "Γ", "least_direct_gap_eV": 3.92, "band_gap_with_spin_orbit_eV": 3.92}, "ground_state": {"method": "r²SCAN+rVV10", "program": "dft", "energy_above_hull_meV_per_atom": 0, "band_gap_eV": 3.32, "magnetic_order": "none"}, "notes_on_the_results": {"notes": ["Spin–orbit coupling doesn't change the gap in r²SCAN on this structure, and so is taken not to change HSE06's."]}, "run_times": {"this_property": ["HSE06 single point with band energies (22 atoms, 8 k-points, bands at 6 k-points): 48 s on 32 vCPUs (Intel Xeon).", "r²SCAN single point (22 atoms, 18 k-points): 30 s on 4 vCPUs (Intel Xeon).", "r²SCAN single point (22 atoms, 60 k-points): 19 s on 16 vCPUs (Intel Xeon).", "r²SCAN single point with band energies, 3 runs (22 atoms, 18 k-points): from 13 s (bands at 15 k-points) to 45 s (bands at 44 k-points) on 16 vCPUs, summing to 78 s.", "r²SCAN+SOC single point with band energies (22 atoms, 18 k-points, with a search for the band edges over many further k-points): 53 s on 16 vCPUs (Intel Xeon).", "Together these used 68 vCPU-minutes.", "Of these, the runs added for a study of the band edges with spin–orbit coupling (methods run: r²SCAN, r²SCAN+SOC) used 42 vCPU-minutes.", "A calculation may also rest on runs that weren't added for it."]}}